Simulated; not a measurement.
{"formula": "RaGd2F8", "space_group": "C2/m", "property": "effective masses", "method": {"name": "r²SCAN without spin–orbit coupling or phonons, as the bare bands' conductivity masses, averaged over each edge's carriers at 300 K", "program": "The DFT code and BoltzTraP2 26.3.1"}, "notes": ["A carrier's mass is the harmonic mean over directions.", "The distance to the next band is the least at one k-point, among the states within 0.1 eV of the edge.", "A density-of-states mass is that of one band with both spins which would hold as many carriers.", "Spin–orbit coupling on its heavy atoms can change the masses markedly.", "The moments are held in their order, which a real crystal may have lost at 300 K. Another order, even of nearly the same energy, can halve or double a heavy mass.", "Values are capped at 50 mₑ. A heavier mass is only rough, and the interpolation's noise can make it far too light.", "Coordinates of k are in the reciprocal axes of the conventional cell.", "The remaining notes are on the crystal's structure and ground state.", "Nearly all the compounds of Ra from which the hull is built are copies of like elements' compounds, so a missing competing phase is likelier than usual.", "The gap of a halide in r²SCAN is typically 25 to 35% too narrow, by our tests.", "With spin–orbit coupling a gap in r²SCAN is usually too narrow, so it needn't be nearer the real one than the gap without.", "r²SCAN can choose the wrong magnetic order, or give one to a crystal that really has none."], "caution": "Some of these results are doubtful; see the notes after them.", "values": {"electron_mass_mₑ": "over 50", "electron_masses_by_direction_mₑ": {"along [10−1]": "over 50", "at 26° from [101]": "over 50", "along b": "over 50"}, "electron_density_of_states_mass_mₑ": 49, "effective_density_of_conduction_states_at_300_K_per_cm3": 8.5e+21, "conduction_bottom_at": "zone-boundary point k = (0, 1, 0)", "distance_to_the_next_conduction_band_of_its_spin_eV": 0.0, "distance_to_the_conduction_bottom_of_the_other_spin_eV": 1.08, "hole_mass_mₑ": 4.5, "hole_masses_by_direction_mₑ": {"at 19° from a": 2.5, "along b": 5.3, "at 19° from the normal to the ab plane": 12}, "hole_density_of_states_mass_mₑ": 3.0, "effective_density_of_valence_states_at_300_K_per_cm3": 1.3e+20, "valence_top_at": "zone-boundary point k = (0, 1, 0)", "distance_to_the_next_valence_band_of_its_spin_eV": 0.11, "distance_to_the_valence_top_of_the_other_spin_eV": 0.4}, "structure": {"cell": {"a": 7.122, "b": 10.763, "c": 4.358, "beta": 99.4}, "sites": [["Ra", "2a", 0, 0, 0], ["Gd", "4h", 0, 0.3244, 0.5], ["F", "4g", 0, 0.2604, 0], ["F", "4i", 0.3933, 0, 0.2246], ["F", "8j", 0.1865, 0.1408, 0.5593]], "relaxed_in": "r²SCAN", "starting_structure": "a guess, made by putting other elements into another crystal's structure, with its cell estimated from like compounds, by learned potentials and a fit to DFT's volumes"}, "ground_state": {"method": "r²SCAN", "program": "dft", "energy_above_hull_meV_per_atom": 0, "magnetic_order": "ferromagnetic", "kind_of_order_is_decided_in_this_method": false}, "notes_on_the_results": {"notes": ["Electrons, whose edge lies at the zone-boundary point k = (0, 1, 0): 200 mₑ along [10−1], 310 at 26° from [101] and 370 along b, with a harmonic mean of 270. Their density-of-states mass, that of one band with both spins which would hold as many carriers as all their valleys do, is 48.7 mₑ. At the edge's own wavevector, the next band of its spin lies 0.04 eV higher. Among the states within 0.1 eV of the edge, that vertical distance falls to zero. The other spin's edge lies about 1.08 eV higher.", "HSE06 puts the conduction bottom in the other spin, so the electrons' masses may differ from these.", "The conduction bottom is probably gadolinium's empty 4f level, as it chiefly was in 161 of the 162 similar crystals with such heavy electrons whose edges we analysed. The electrons' masses then depend strongly on where that level falls, and in one repeat a second code's was nearly three times as heavy.", "A check of the slopes at some points suggests that the interpolation makes the electrons about 9% too heavy.", "The remaining notes are on the crystal's structure and ground state.", "The magnetic order is undecided, since the lowest states are too close to rank with confidence.", "The gap depends on the order: in r²SCAN and on the same k-points, another state, with opposed spins and no net moment, has a gap that is 0.14 eV wider."], "on_the_method": {"known_error": "We have no test on magnets or on bands as narrow as its electrons' and holes', whose masses depend strongly on the functional, and whose real carriers often hop as small polarons."}}, "run_times": {"this_property": ["r²SCAN single point with band energies, 4 runs (11 atoms, 288 k-points, spin-polarised): from 50 s (bands at 109 k-points) to 75 s (bands at 320 k-points) on 16 vCPUs (Intel Xeon), summing to 4.0 min.", "BoltzTraP2, band interpolation and Boltzmann transport (11 atoms, 21 bands, 367 irreducible k-points): 13 s on 4 vCPUs (AMD EPYC).", "Together these used 65 vCPU-minutes."]}}